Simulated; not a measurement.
{"material": "amorphous Si₅₈Sr₄₂ oxide", "family": "silicate, aluminate and oxynitride glasses", "design": {"Al": 0, "Mg": 0, "Sr": 42, "La": 0, "Y": 0, "Sc": 0, "Ta": 0, "Ti": 0, "nitrogen": 0}, "nominal_atomic_percent": {"Si": 22.48, "Sr": 16.28, "O": 61.24}, "method": "One small cell of this glass, which a learned potential quenched from the melt. r²SCAN in the DFT code relaxed the atoms without spin, in a cell whose volume the potential had set, and HSE06 was run on the result. A gap lies between a cell's highest filled and lowest empty levels at Γ, so tail and defect states count. The formation energy is from the elements' crystals and O₂ and N₂ molecules, with no correction. The quench is many orders of magnitude faster than any real melt's, and the glass has no hydrogen or pores, so a deposited film may be denser or lighter. This composition may crystallise or unmix when it is really melted.", "check_against_measurements": "None of these values has been checked against measurements.", "atoms_in_the_cell": {"O": 49, "Si": 18, "Sr": 13}, "shows_crystalline_order": false, "formation_energy_ev_per_atom": -3.115, "r2scan_gap_ev": 3.968, "hse06_gap_ev": 5.05, "relaxation": {"converged": true, "steps": 7, "energy_change_ev": -0.089, "largest_force_left_ev_per_angstrom": 0.048}, "structure_from_the_learned_potential": {"cubic_cell_side_angstrom": 10.67, "positions_angstrom": {"O": [[6.146, 6.366, 0.578], [8.823, 7.131, 2.512], [4.676, 5.64, 2.639], [8.814, 3.885, 7.732], [6.242, 6.854, 8.153], [5.549, 10.47, 5.221], [5.489, 3.827, 0.991], [9.413, 2.076, 4.805], [9.249, 4.635, 4.352], [5.212, 10.221, 9.772], [3.489, 3.453, 3.604], [3.793, 0.526, 1.182], [7.37, 6.975, 5.613], [9.443, 9.518, 5.003], [1.65, 4.937, 2.168], [0.025, 7.201, 0.524], [8.069, 0.576, 6.035], [3.507, 8.641, 0.325], [6.155, 0.87, 7.655], [8.959, 9.229, 0.924], [1.078, 6.463, 8.929], [3.585, 5.535, 0.198], [9.962, 2.678, 9.856], [2.811, 7.24, 4.566], [5.167, 2.271, 9.57], [2.076, 3.07, 8.204], [7.482, 3.704, 10.055], [4.859, 7.772, 6.148], [5.735, 9.475, 1.615], [2.009, 1.264, 10.029], [0.891, 3.213, 4.036], [7.811, 0.34, 3.397], [1.145, 10.612, 1.361], [0.4, 5.659, 6.455], [10.322, 0.417, 3.316], [6.919, 9.151, 7.138], [9.584, 5.261, 9.945], [6.829, 1.592, 0.87], [1.077, 8.228, 6.881], [4.569, 5.264, 5.273], [9.523, 3.13, 2.217], [3.587, 0.75, 8.034], [6.141, 3.727, 3.845], [9.36, 7.804, 8.924], [2.039, 2.416, 1.694], [1.078, 0.703, 7.445], [2.198, 10.167, 3.761], [2.922, 6.338, 7.09], [0.347, 8.541, 2.668]], "Si": [[1.289, 6.691, 7.263], [4.742, 4.494, 3.822], [9.893, 3.265, 3.762], [2.117, 1.484, 8.397], [9.009, 0.395, 4.499], [8.968, 3.803, 9.316], [0.861, 10.12, 2.937], [9.797, 8.067, 1.617], [4.958, 5.386, 0.999], [3.749, 6.628, 5.675], [6.63, 10.618, 6.389], [4.546, 9.81, 0.617], [10.273, 6.741, 9.663], [6.424, 7.609, 6.758], [2.261, 1.005, 0.915], [5.028, 0.86, 8.786], [6.27, 2.784, 10.666], [2.0, 3.575, 2.891]], "Sr": [[2.957, 9.775, 5.904], [7.056, 8.726, 3.455], [9.896, 9.739, 7.38], [5.658, 1.288, 3.022], [1.426, 4.077, 10.401], [4.008, 7.111, 9.18], [9.173, 1.035, 1.102], [2.511, 7.188, 2.121], [7.382, 4.49, 5.911], [7.196, 8.297, 10.09], [0.223, 3.232, 6.627], [7.957, 4.933, 1.887], [10.007, 7.059, 4.77]]}}, "structure_relaxed_by_dft": {"cubic_cell_side_angstrom": 10.67, "positions_angstrom": {"O": [[6.14, 6.386, 0.564], [8.85, 7.095, 2.507], [4.698, 5.654, 2.637], [8.782, 3.848, 7.74], [6.255, 6.849, 8.15], [5.515, 10.5, 5.23], [5.484, 3.836, 1.007], [9.432, 2.035, 4.828], [9.212, 4.587, 4.377], [5.247, 10.255, 9.798], [3.464, 3.496, 3.608], [3.783, 0.531, 1.154], [7.337, 6.96, 5.59], [9.445, 9.499, 4.993], [1.624, 4.945, 2.171], [0.029, 7.194, 0.504], [8.058, 0.55, 6.015], [3.552, 8.625, 0.302], [6.167, 0.863, 7.661], [8.938, 9.19, 0.924], [1.099, 6.479, 8.915], [3.583, 5.543, 0.207], [9.943, 2.69, 9.881], [2.841, 7.266, 4.545], [5.212, 2.308, 9.559], [2.082, 3.097, 8.199], [7.478, 3.769, 10.076], [4.843, 7.779, 6.168], [5.709, 9.509, 1.663], [1.98, 1.323, 10.034], [0.874, 3.22, 4.041], [7.807, 0.327, 3.389], [1.145, 10.606, 1.338], [0.391, 5.661, 6.466], [10.323, 0.406, 3.3], [6.916, 9.14, 7.103], [9.612, 5.272, 9.887], [6.852, 1.636, 0.877], [1.096, 8.229, 6.852], [4.588, 5.29, 5.257], [9.506, 3.099, 2.248], [3.601, 0.779, 8.074], [6.117, 3.707, 3.859], [9.38, 7.815, 8.898], [2.036, 2.421, 1.712], [1.094, 0.729, 7.458], [2.205, 10.14, 3.721], [2.92, 6.316, 7.062], [0.345, 8.538, 2.652]], "Si": [[1.296, 6.687, 7.249], [4.736, 4.504, 3.818], [9.879, 3.227, 3.787], [2.132, 1.516, 8.398], [9.003, 0.376, 4.494], [8.954, 3.81, 9.321], [0.862, 10.114, 2.908], [9.803, 8.046, 1.608], [4.965, 5.396, 0.997], [3.751, 6.641, 5.662], [6.62, 10.618, 6.383], [4.555, 9.821, 0.619], [10.289, 6.751, 9.638], [6.419, 7.603, 6.752], [2.254, 1.021, 0.913], [5.053, 0.886, 8.804], [6.291, 2.82, 0.005], [1.976, 3.591, 2.898]], "Sr": [[2.958, 9.776, 5.861], [7.072, 8.705, 3.456], [9.919, 9.754, 7.368], [5.662, 1.267, 3.022], [1.413, 4.068, 10.409], [4.013, 7.069, 9.161], [9.169, 1.013, 1.119], [2.519, 7.201, 2.115], [7.335, 4.448, 5.972], [7.218, 8.235, 10.062], [0.22, 3.229, 6.649], [7.94, 4.88, 2.012], [9.979, 7.045, 4.803]]}}, "run_times": ["a learned potential's quench at 7 K/ps in LAMMPS, 4 melts to a run, 4 runs (400 atoms): 2,784 to 5,214 s each on 4 vCPUs (AMD EPYC).", "a learned potential's quench of 6 small cells in LAMMPS (80 atoms): 303 s on 4 vCPUs (AMD EPYC).", "r²SCAN relaxation, 6 runs (80 atoms): 40 to 64 s each on 16 vCPUs (Intel Xeon).", "r²SCAN single point, 6 runs (80 atoms): 7 to 14 s each on 16 vCPUs (Intel Xeon).", "HSE06 single point, 6 runs (80 atoms): 21 to 28 s each on 16 vCPUs (Intel Xeon)."]}